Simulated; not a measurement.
{"material": "Fm-3m PbS(110) on Pn-3m Cu₂O(110)", "family": "junctions of semiconductors and insulators", "design": {"substrate": "Cu2O", "film": "PbS", "fit": 1}, "method": "One abrupt interface between two stoichiometric slabs in vacuum, at 0 K, with the film strained to the substrate. Indices are on the axes of each space group's standard setting. Each crystal was relaxed beforehand in r²SCAN+rVV10 in VASP. The learned potential PET-MAD ranked its faces and endings, and with D3 chose the arrangement, and but for magnetic metals and some other magnets set the film's thinning and inner displacements and each slab's far face, which DFT holds as they are. r²SCAN+rVV10 in our DFT code (PAW, 480 eV, dipole correction) relaxed up to 6 Å on each side of the interface, and the same atoms of each slab alone, for up to three pairs of endings. The values are those of the pair with the highest work of separation less the cost of its two cuts, which is the potential's less what the bare slabs gain in DFT. That pair's bare substrate is then looked up in a table, made once beforehand, of the slabs that this library's calculations relaxed for the same cut of that face. The lowest in the same cell and on the same k-mesh is taken, unless one on another mesh, or in a smaller cell that tiles this one, is clearly lower. Any with more paired anions is passed over. The table's slab is run as it stands, in this cell and on this k-mesh, and here it's 0.18 J/m² lower than the search's own. So the work of separation, the substrate's bare levels and the dipole are that slab's. The bare film is the search's own, and may not be its lowest. The field that carries the joined cell's band edges to the interface is still fitted with the search's own slab. Band edges are those of the unstrained bulk crystals in HSE06, plus any spin–orbit shift, lined up by the atoms' potentials in each slab's middle, and followed to the interface along any field there. The spin–orbit shifts of PbS are HSE06's own, on that build. They're how far the whole zone's edges move, against the mean potential, when the coupling is turned on. The spin–orbit shifts of Cu₂O are from r²SCAN in VASP.", "check_against_measurements": {"summary": "The valence offsets were compared with published measurements on 103 pairs, whatever face was measured, and the conduction offsets on 40, many of them derived from measured gaps. They were 0.91 and 0.93 eV off (root mean square). Half of the valence offsets were within 0.38 eV, but 19 missed by over 1 eV, and the worst by 3.9 eV. Sorted afterwards, those with a face that is said to be made neutral by a partly filled plane, or with a warning of a field, did no better than predicting no change, and those with a gap of over 6 eV were about 1.2 eV off. The work and the dipole are unchecked. About a fifth of the library was added after this comparison: most of its magnets, ordered alloys and semimetals, every crystal of over 24 atoms, and those with Pr, Nd or a noble gas.", "properties": {"valence offset": {"bar": "missed, with a mean error in a change of 0.92 eV, against a bar of 0.35 and 1.76 for predicting no change", "least_change_taken_as_resolved": "0.95 eV"}, "conduction offset": {"bar": "missed, with a mean error in a change of 0.70 eV, against a bar of 0.35 and 1.42 for predicting no change", "least_change_taken_as_resolved": "0.95 eV"}}}, "known_limit": "Our DFT code often warns that a k-mesh, which is shifted off Γ, lacks the crystal's symmetry. For 107 bulk crystals with that warning, the HSE06 gaps were within 0.1 eV of VASP's. Its effect on the slabs is untested.", "warnings": ["Nothing tests how far the two crystals would react in time, or whether this interface could be grown. Other faces, endings or oxygen contents can give very different values."], "caution": "Some of these results are doubtful; see the notes after them.", "substrate": {"formula": "Cu2O", "space_group": "Pn-3m", "lattice_lengths_A": [4.24, 4.24, 4.24], "face": "(110)", "cells_in_the_ending": 1, "outer_planes_before_relaxing": "Cu, Cu₂O₂ at 1.5 Å, Cu₂ at 3.0 Å (the cut goes through a plane of Cu₂, and leaves it partly filled, with Cu)", "on_the_relaxed_bare_face": "each element's outermost atom lies at a depth of 0.0 Å for Cu and 0.4 Å for O", "hse06_gap_eV": 1.95, "r2scan_rvv10_gap_without_spin_orbit_coupling_eV": 0.79, "spin_orbit_coupling_included": true, "bare_ionisation_energy_eV": 5.28, "bare_electron_affinity_eV": 3.33}, "film": {"formula": "PbS", "space_group": "Fm-3m", "lattice_lengths_A": [5.944, 5.944, 5.944], "face": "(110)", "cells_in_the_ending": 1, "outer_planes_before_relaxing": "PbS, PbS at 2.1 Å", "on_the_relaxed_bare_face": "each element's outermost atom lies at a depth of 0.0 Å for Pb and 0.1 Å for S", "note": "The lattice lengths are the unstrained crystal's, and the bare levels the strained film's.", "hse06_gap_eV": 0.3, "r2scan_rvv10_gap_without_spin_orbit_coupling_eV": 0.59, "spin_orbit_coupling_included": true, "bare_ionisation_energy_eV": 4.57, "bare_electron_affinity_eV": 4.27}, "fit": "1 cell of PbS(110) on 1 of Cu₂O(110), with [1-10] along [001], in 25.4 Å² and 70 atoms; the film is strained by +0.9% and +0.9% in the plane and −0.7% along its normal", "values": {"valence_offset_eV": 0.2, "conduction_offset_eV": -1.45, "work_of_separation_J_per_m2": null, "shortest_distance_across_A": 2.12, "interface_dipole_eV": -0.52, "alignment": "straddling (type I), with the lower conduction edge in PbS and the higher valence edge in PbS"}, "standard_errors": {}, "definitions": {"valence_offset_eV": "The film's valence edge less the substrate's.", "conduction_offset_eV": "The film's conduction edge less the substrate's.", "work_of_separation_J_per_m2": "The energy to part the interface into two relaxed slabs, with the film still strained.", "shortest_distance_across_A": "The shortest distance between an atom of the substrate and one of the film.", "interface_dipole_eV": "How far joining raises the film's levels against the substrate's, from where a common vacuum level puts them."}, "search": ["Cu₂O ends, before relaxing and in one cell of its face, in Cu, Cu₂O₂ at 1.5 Å, Cu₂ at 3.0 Å (the cut goes through a plane of Cu₂, and leaves it partly filled, with Cu)", "PbS ends, before relaxing and in one cell of its face, in PbS, PbS at 2.1 Å"], "other_endings": [], "bonding": "shortest distance across 2.12 Å (S–Cu, the film's atom first); contacts within 1.17 times their covalent radii and 0.7 Å of both atoms' shortest: S–Cu 3.9 per nm² at 2.12 Å, Pb–Cu 3.9 per nm² at 3.17 Å", "structure": {"cell_A": [[4.24, 0.0, 0.0], [0.0, 5.996, 0.0], [0.0, 0.0, 60.48]], "symbols": "Cu Cu Cu O O Cu Cu Cu Cu O O Cu Cu Cu Cu O O Cu Cu Cu Cu O O Cu Cu Cu Cu O O Cu Cu Cu Cu O O Cu Cu Cu Cu O O Cu Cu Cu Cu O O Cu Pb S Pb S Pb S Pb S Pb S Pb S Pb S Pb S Pb S Pb S Pb S", "substrate_atoms": 48, "positions_from_the_learned_potential_A": [[1.82, 3.0, 7.68], [3.36, 4.6, 8.5], [3.36, 1.41, 8.5], [0.05, 3.0, 8.34], [2.24, 0.0, 8.37], [1.14, 0.0, 9.81], [0.92, 3.0, 10.0], [3.24, 1.52, 11.36], [3.24, 4.49, 11.35], [0.05, 0.01, 11.31], [2.15, 3.0, 11.38], [1.06, 3.0, 12.84], [1.06, 0.0, 12.84], [3.18, 4.5, 14.33], [3.18, 1.5, 14.33], [0.0, 3.0, 14.33], [2.12, 0.0, 14.33], [1.06, 0.0, 15.83], [1.06, 3.0, 15.83], [3.18, 1.5, 17.33], [3.18, 4.5, 17.33], [0.0, 0.0, 17.33], [2.12, 3.0, 17.33], [1.06, 3.0, 18.83], [1.06, 0.0, 18.83], [3.18, 4.5, 20.33], [3.18, 1.5, 20.33], [0.0, 3.0, 20.33], [2.12, 0.0, 20.33], [1.06, 0.0, 21.83], [1.06, 3.0, 21.83], [3.18, 1.5, 23.33], [3.18, 4.5, 23.33], [0.0, 0.0, 23.33], [2.12, 3.0, 23.33], [1.06, 3.0, 24.83], [1.06, 0.0, 24.83], [3.22, 4.51, 26.29], [3.21, 1.51, 26.28], [0.03, 3.01, 26.34], [2.16, 0.01, 26.28], [0.99, 0.01, 27.69], [0.96, 3.0, 27.93], [2.99, 1.52, 29.1], [2.98, 4.49, 29.09], [4.05, 0.01, 29.09], [1.97, 3.0, 29.46], [1.11, 5.88, 30.41], [2.27, 2.96, 52.8], [2.27, 5.61, 52.72], [0.15, 5.76, 50.9], [0.15, 2.76, 50.96], [2.27, 2.8, 48.61], [2.27, 5.56, 48.58], [0.15, 5.69, 46.6], [0.15, 2.7, 46.6], [2.27, 2.7, 44.51], [2.27, 5.69, 44.51], [0.15, 5.69, 42.42], [0.15, 2.7, 42.42], [2.27, 2.7, 40.33], [2.27, 5.69, 40.33], [0.15, 5.69, 38.25], [0.15, 2.7, 38.25], [2.26, 2.71, 36.18], [2.25, 5.7, 36.21], [0.26, 5.71, 34.08], [0.18, 2.68, 33.97], [2.23, 2.74, 31.96], [2.29, 5.59, 32.15]], "relaxed_positions_A": [[1.82, 3.0, 7.68], [3.36, 4.6, 8.5], [3.36, 1.41, 8.5], [0.05, 3.0, 8.34], [2.24, 0.0, 8.37], [1.14, 0.0, 9.81], [0.92, 3.0, 10.0], [3.24, 1.52, 11.36], [3.24, 4.49, 11.35], [0.05, 0.01, 11.31], [2.15, 3.0, 11.38], [1.06, 3.0, 12.84], [1.06, 0.0, 12.84], [3.18, 4.5, 14.33], [3.18, 1.5, 14.33], [0.0, 3.0, 14.33], [2.12, 0.0, 14.33], [1.06, 0.0, 15.83], [1.06, 3.0, 15.83], [3.18, 1.5, 17.33], [3.18, 4.5, 17.33], [0.0, 0.0, 17.33], [2.12, 3.0, 17.33], [1.06, 3.0, 18.83], [1.06, 0.0, 18.83], [3.18, 4.5, 20.33], [3.18, 1.5, 20.33], [0.0, 3.0, 20.33], [2.12, 0.0, 20.33], [1.06, 0.0, 21.83], [1.06, 3.0, 21.83], [3.18, 1.5, 23.33], [3.18, 4.5, 23.33], [0.0, 0.0, 23.33], [2.12, 3.0, 23.33], [1.06, 3.0, 24.83], [1.06, 0.0, 24.83], [3.21, 4.5, 26.29], [3.21, 1.51, 26.29], [0.03, 3.0, 26.34], [2.16, 0.01, 26.28], [0.99, 0.01, 27.69], [0.97, 3.0, 27.94], [2.98, 1.52, 29.13], [2.98, 4.48, 29.12], [4.03, 0.01, 29.09], [1.94, 3.0, 29.49], [1.06, 5.88, 30.44], [2.28, 2.96, 52.8], [2.27, 5.61, 52.73], [0.15, 5.76, 50.9], [0.16, 2.76, 50.97], [2.27, 2.8, 48.61], [2.28, 5.56, 48.58], [0.15, 5.69, 46.6], [0.15, 2.69, 46.6], [2.27, 2.69, 44.51], [2.27, 5.69, 44.51], [0.15, 5.69, 42.42], [0.15, 2.69, 42.42], [2.27, 2.69, 40.34], [2.27, 5.69, 40.34], [0.15, 5.69, 38.25], [0.15, 2.69, 38.25], [2.27, 2.71, 36.17], [2.24, 5.67, 36.21], [0.28, 5.71, 34.09], [0.18, 2.68, 34.0], [2.25, 2.74, 31.96], [2.29, 5.6, 32.14]], "largest_force_eV_per_A": 0.034}, "notes_on_the_results": {"warnings": ["Cu₂O's bare levels, and so the dipole, are those of its partly filled plane, and may be far from a real surface's. So may the line-up, where the crystals hardly bond.", "Spin–orbit coupling may close or invert PbS's gap, so its edges may be out by a few tenths of an eV.", "Alone, the slab of Cu₂O has rearranged, moving an atom of Cu by 1.8 Å. Its bare levels are that slab's, and the work is measured against it.", "The method joins the film to the table's slab again only where under 0.5 J/m² of work is left, so this joined cell is the search's own, and may not be the lowest. A lower one would have a higher work, and could have another line-up and dipole.", "The comparison with measurements had each search's own bare slabs and joined cell, so it doesn't test a work that is found this way.", "The comparison with measurements had no search of the whole zone, and took every spin–orbit shift from r²SCAN, so it doesn't test how the edges of PbS are found here."], "why_null": "Values of work_of_separation_J_per_m2 that aren't known to be sound are left out."}, "run_times": ["structure search with the learned potential PET-MAD and D3 (70 atoms): 182 s on 16 vCPUs (AMD EPYC).", "r²SCAN+rVV10 potentials and edges of a bulk crystal in our DFT code, 2 runs (2 to 6 atoms): 5 to 6 s each on 16 vCPUs (AMD EPYC).", "HSE06 band edges of a bulk crystal in our DFT code, 2 runs (2 to 6 atoms): 8 to 9 s each on 16 vCPUs (AMD EPYC).", "r²SCAN+rVV10 relaxation of a slab in our DFT code, 3 runs (22 to 70 atoms): 20 to 155 s each on 16 vCPUs (AMD EPYC, Intel Xeon).", "r²SCAN+rVV10 single point of a slab in our DFT code, 3 runs (22 to 70 atoms): 20 to 105 s each on 16 vCPUs (AMD EPYC, Intel Xeon).", "r²SCAN+rVV10 single point of the table's slab in our DFT code (48 atoms): 32 s on 16 vCPUs (AMD EPYC).", "HSE06 band edges of Cu₂O, at listed points and over the zone, in our DFT code (6 atoms): 9 s on 16 vCPUs (AMD EPYC).", "HSE06 band edges of PbS, at listed points and over the zone, in our DFT code (2 atoms): 9 s on 16 vCPUs (AMD EPYC).", "HSE06 band edges of PbS over the zone, without and with spin–orbit coupling, each started from r²SCAN, in our DFT code (2 atoms): 54 s on 16 vCPUs (Intel Xeon)."]}